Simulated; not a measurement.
{"formula": "Mg4RhGe", "space_group": "C2/c", "property": "plasma frequency and Fermi velocity", "method": {"name": "r²SCAN", "program": "The DFT code and BoltzTraP2 26.3.1", "known_error": "In our tests on 28 metals, its plasma frequencies missed the measured ones by 13% in the median and were mostly too high, most of all in the magnets Fe and FeSn, at 1.7 and 2.6 times the measured."}, "notes": ["BoltzTraP2 interpolated the bands from 666 irreducible k-points. The sums over the Fermi surface are at 300 K, without spin–orbit coupling. The plasma frequency is Drude's, unscreened. All electrons are taken to have one mean free path λ, which isn't calculated. Correlations that make electrons heavier are left out."], "structure": {"cell": {"a": 8.403, "b": 12.079, "c": 5.708, "beta": 121.58}, "sites": [["Mg", "8f", 0.1149, 0.1726, 0.076], ["Mg", "8f", 0.2063, 0.4444, 0.2727], ["Rh", "4e", 0, 0.0089, 0.25], ["Ge", "4e", 0, 0.638, 0.25]], "relaxed_in": "r²SCAN", "starting_structure": "a guess, made by putting other elements into a known structure and scaling its cell"}, "values": {"plasma_frequency_eV": 3.1, "rms_fermi_velocity_1e5_m_per_s": 4.33, "resistivity_times_mean_free_path_1e-16_ohm_m2": 23.6, "lowest_plasma_frequency_eV": 2.77, "highest_plasma_frequency_eV": 3.32, "resistivity_times_mean_free_path_along_best_axis_1e-16_ohm_m2": 20.6, "resistivity_times_mean_free_path_along_worst_axis_1e-16_ohm_m2": 27.6}, "ground_state": {"method": "r²SCAN", "program": "dft", "energy_above_hull_meV_per_atom": 134, "magnetic_order": "none"}, "notes_on_the_results": {"notes": ["The plasma frequency is 3.32 eV along b, 3.20 at 5° from a and 2.77 at 5° from the normal to the ab plane, with a root mean square of 3.10. On their own k-mesh, these sums have 0.40 states per eV and atom at the Fermi level.", "The resistivity times λ is 20.6 × 10⁻¹⁶ Ω m² along b, 23.7 at 9° from a and 27.6 at 9° from the normal to the ab plane, with a harmonic mean of 23.6."]}, "run_times": {"this_property": ["r²SCAN single point with band energies, 5 runs (12 atoms, 192 k-points): from 9 s (bands at 103 k-points) to 22 s (bands at 320 k-points) on 16 vCPUs (AMD EPYC), summing to 87 s.", "BoltzTraP2, band interpolation and Boltzmann transport, 3 runs (12 atoms, 5 bands): from 3 s (103 irreducible k-points) to 4 s (666 irreducible k-points) on 4 vCPUs (AMD EPYC), summing to 10 s.", "Together these used 24 vCPU-minutes."]}}